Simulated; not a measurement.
{"property": "how strain changes a point defect's energies", "host": "zircon-type ZrSiO4", "formula": "ZrSiO4", "defect": "F on a site of O paired with a vacancy of Zr", "symbol": "F_O–v_Zr", "method": "Plane-wave PAW DFT, in a supercell of 180 sites with one k-point away from Γ, Gaussian smearing of 0.01 eV and no symmetry, at 0 K and without vibrations, dispersion or spin–orbit coupling. Each charge starts from its own lowest site, structure and spin, which a search of many sites, rebonded shapes and random moves had found in r²SCAN and HSE06, without strain and with an older build. HSE06 relaxed the atoms to 0.005 eV/Å without strain, and to 0.01 at each strain of the series. DD-r²SCAN and r²SCAN each moved the atoms again, without strain. Each method has its own lattice and elastic constants, and its cutoff's middle is 510 eV in HSE06, 570 eV in DD-r²SCAN and 570 eV in r²SCAN. DD-r²SCAN is a dielectric-dependent global hybrid on r²SCAN, whose 25.7% of exact exchange is the inverse of r²SCAN's optical permittivity. Each relaxed cell was searched for lower electronic states. A strained one starts from the unstrained structure and magnetic order, so another form may come lower under strain. Dipoles come from the stress less the perfect supercell's, averaged over the defect's own symmetry. Charged formation energies have Kumagai and Oba's correction, with r²SCAN's static permittivity and its slope in the strain. Their dipoles take the band edge's own slope, in place of the program's estimated offset.", "known_error": "Against measurements, and as a share of their mean size, HSE06 missed the volumes of 12 dopants in Si, Ge, GaAs and diamond by 20% on average, the pressure shifts of 16 levels in Si, Ge, GaAs and InP by 19%, and the traceless dipoles of 6 defects in Si and diamond by 26%, with every clear sign right. Most of those levels' shifts are largely the band's own. No other host was checked, and so no oxide or nitride.", "definitions": "Strain and stress are positive in tension. The conventional cell's a lies along x and its b in the plane of x and y, and tensors are listed as xx, yy, zz, yz, xz and xy. The elastic dipole is minus the formation energy's slope in the strain, with the atoms' chemical potentials fixed. The relaxation volume is that energy's slope in the pressure, where 1 Å³ is 6.24 meV/GPa. It's the crystal's change of volume at a fixed number of sites. An atom's listed neighbours are only its nearest, and may leave out bonds that are over about a tenth longer. So these volumes and the series leave out the new site that a vacancy's atom may take elsewhere, which its formation volume and enthalpy would include. A charged defect's values depend on where its electrons go, and have the Fermi level tied to the valence band's top unless they name the conduction band. Where a strain splits either edge, dipoles and slopes take its mean, while the series takes the highest valence state and the lowest conduction one. Under biaxial strain the crystal is a film on the named plane with a free face, and under uniaxial stress a bar along the named direction with free sides, both by linear elasticity. Slopes are for the printed orientation under each equivalent plane or direction. The series takes at each sign the one that lowers the energy most, as if the defect could turn. Each charge is oriented and turned by itself, so the difference of two charges' printed slopes needn't be a level's. The values hold only for the printed form and its copies under the host's symmetry. Any form on an unlike site or along an unlike bond wasn't strained, though it can lie close in energy and have slopes of the other sign.", "notes": ["By the search it can also take the charge +1 and +2, at which it wasn't strained."], "host_crystal": {"space_group": "I4_1/amd", "a_b_c_Å": {"HSE06": [6.616, 6.616, 5.966], "DD-r²SCAN": [6.585, 6.585, 5.952], "r²SCAN": [6.623, 6.623, 5.988]}, "volume_per_atom_Å3": {"HSE06": 10.88, "DD-r²SCAN": 10.75, "r²SCAN": 10.94}, "bulk_modulus_GPa": {"HSE06": 223, "DD-r²SCAN": 238, "r²SCAN": 223}, "elastic_constants_in_HSE06_GPa": {"C11": 415, "C12": 65, "C13": 156, "C33": 491, "C44": 111, "C66": 50}, "band_gap_eV": {"HSE06": 6.49, "DD-r²SCAN": 7.79, "r²SCAN": 5.24}, "gap_under_pressure_meV_per_GPa": {"HSE06": 27.5, "DD-r²SCAN": 26.8, "r²SCAN": 27.6}, "dipole_to_add_per_unit_charge_for_the_conduction_band_in_HSE06_eV": [6.3, 6.3, 5.6, 0.0, 0.0, 0.0]}, "states": [{"charge": -1, "net_spin_μB": 0, "structure_in_HSE06": {"point_group_within_0.1_Å": "1", "in_words": "One F has 1 Si at 1.61 Å, and lies 0.15 Å from a site of O, which in the perfect crystal has 3 neighbours at a mean 2.01 Å. A site of Zr, which in the perfect crystal has 8 neighbours at a mean 2.20 Å, is empty, with 1 O at 1.90 Å, 1 F at 2.20 Å, 3 O at 2.21 to 2.25 Å and 3 O at 2.44 to 2.57 Å from its middle. The host's other largest moves are O by 0.88 Å, O by 0.66 Å, O by 0.43 Å and O by 0.33 Å.", "nearest_atoms_Å": ["F 1.06 0.00 -0.28", "Si 2.33 0.00 -1.28", "O -1.45 -1.56 1.28", "O -1.08 2.17 0.67", "O -3.29 0.01 -0.05", "O -2.08 -0.63 2.18", "O -1.05 -1.34 -1.76", "O -1.03 1.32 -1.85", "O 0.41 0.03 2.38", "O -1.08 -4.09 0.64"]}, "Bader_charges_and_volumes_in_HSE06": "F -0.87 e and 13.7 Å³; the perfect host's O -1.53 e and 13.3 Å³; the perfect host's Si +3.30 e and 2.8 Å³; the perfect host's Zr +2.81 e and 9.5 Å³", "elastic_dipole_eV": {"HSE06": [12.4, 0.5, 13.6, -0.7, 3.5, 2.3], "DD-r²SCAN": [10.7, -1.6, 12.5, -1.1, 3.5, 2.4], "r²SCAN": [10.1, -1.5, 11.8, -1.0, 3.5, 2.3]}, "relaxation_volume_Å3": {"HSE06": 5.7, "DD-r²SCAN": 4.2, "r²SCAN": 4.2}, "relaxation_volume_with_the_Fermi_level_at_the_conduction_band_Å3": {"HSE06": 1.2, "DD-r²SCAN": -0.1, "r²SCAN": -0.2}, "slopes_of_the_formation_energy": {"meV_per_%_of_biaxial_strain": {"(0 0 1)": {"HSE06": -43, "DD-r²SCAN": -12, "r²SCAN": -11}}, "meV_per_%_of_strain_under_uniaxial_stress": {"[1 0 0]": {"HSE06": -82, "DD-r²SCAN": -70, "r²SCAN": -66}, "[0 1 0]": {"HSE06": 42, "DD-r²SCAN": 59, "r²SCAN": 55}}}}, {"charge": -3, "net_spin_μB": 0, "structure_in_HSE06": {"point_group_within_0.1_Å": "m", "in_words": "One F has 1 Si at 1.61 Å, and lies on a site of O, which in the perfect crystal has 3 neighbours at a mean 2.01 Å. A site of Zr, which in the perfect crystal has 8 neighbours at a mean 2.20 Å, is empty, with 1 F at 2.17 Å, 3 O at 2.23 to 2.24 Å and 4 O at 2.48 to 2.53 Å from its middle.", "nearest_atoms_Å": ["F 0.00 1.05 0.28", "Si 0.00 2.32 1.27", "O 2.20 -1.04 -0.65", "O -2.21 -1.03 -0.65", "O 0.00 -3.25 0.11", "O -0.01 0.31 -2.35", "O 0.00 -2.38 -2.42", "O 1.34 -1.02 1.87", "O -1.34 -1.02 1.87"]}, "Bader_charges_and_volumes_in_HSE06": "F -0.87 e and 13.5 Å³", "elastic_dipole_eV": {"HSE06": [13.5, 11.9, 21.8, -3.0, 0.0, 0.0], "DD-r²SCAN": [12.3, 10.7, 21.7, -3.1, 0.0, 0.0], "r²SCAN": [11.6, 10.1, 20.6, -3.0, 0.0, 0.0]}, "relaxation_volume_Å3": {"HSE06": 10.4, "DD-r²SCAN": 9.2, "r²SCAN": 9.3}, "relaxation_volume_with_the_Fermi_level_at_the_conduction_band_Å3": {"HSE06": -2.8, "DD-r²SCAN": -3.7, "r²SCAN": -4.0}, "slopes_of_the_formation_energy": {"meV_per_%_of_biaxial_strain": {"(0 0 1)": {"HSE06": -116, "DD-r²SCAN": -92, "r²SCAN": -85}}, "meV_per_%_of_strain_under_uniaxial_stress": {"[1 0 0]": {"HSE06": -64, "DD-r²SCAN": -52, "r²SCAN": -48}, "[0 1 0]": {"HSE06": -47, "DD-r²SCAN": -36, "r²SCAN": -33}}}}], "levels": [{"transition": "(-1/-3)", "above_the_valence_band_eV": {"HSE06": 1.89, "DD-r²SCAN": 2.47, "r²SCAN": 0.97}, "growth_of_its_distance_from_the_valence_band_meV_per_GPa": {"HSE06": 15, "DD-r²SCAN": 16, "r²SCAN": 16}, "growth_of_its_distance_from_the_conduction_band_meV_per_GPa": {"HSE06": 13, "DD-r²SCAN": 11, "r²SCAN": 12}}], "agreement_of_the_methods": "Each of the defect's volumes and slopes has 3 methods. Of the 12 that aren't close to zero, they differ on the sign of 1 (the volume of the charge -1 at the conduction band), and their range is a median 26% of the largest size. They agree on the order of the charges' volumes.", "series_in_HSE06": {"hydrostatic_pressure": {"volume_change_%": [-1.5, 0.0, 1.5], "pressure_GPa": [3.49, 0.0, -3.21], "band_gap_eV": [6.585, 6.493, 6.4], "charge_-1": {"change_in_formation_energy_meV": [88, 0, -142], "mean_distance_from_F_to_its_1_nearest_Si_Å": [1.607, 1.61, 1.612], "mean_distance_from_an_empty_site_of_Zr_to_its_neighbours_Å": [2.265, 2.289, 2.313]}, "charge_-3": {"change_in_formation_energy_meV": [198, 0, -240], "mean_distance_from_F_to_its_1_nearest_Si_Å": [1.608, 1.612, 1.615], "mean_distance_from_an_empty_site_of_Zr_to_its_neighbours_Å": [2.342, 2.367, 2.392]}, "(-1/-3)_above_the_valence_band_eV": [1.941, 1.886, 1.837]}, "biaxial_strain_on_(0 0 1)": {"strain_%": [-2.0, -1.0, 0.0, 1.0, 2.0], "stress_GPa": [-8.5, -4.03, 0.0, 3.61, 6.8], "volume_change_per_unit_strain": 1.37, "band_gap_eV": [6.677, 6.583, 6.493, 6.401, 6.307], "rise_of_the_valence_top_beyond_its_mean_slope_meV": [0, 2, 0, 2, 7], "charge_-1": {"change_in_formation_energy_meV": [-74, -1, 0, -78, -229], "mean_distance_from_F_to_its_1_nearest_Si_Å": [1.604, 1.607, 1.61, 1.613, 1.616], "mean_distance_from_an_empty_site_of_Zr_to_its_neighbours_Å": [2.258, 2.273, 2.289, 2.304, 2.317]}, "charge_-3": {"change_in_formation_energy_meV": [105, 78, 0, -149, -351], "mean_distance_from_F_to_its_1_nearest_Si_Å": [1.605, 1.608, 1.612, 1.615, 1.619], "mean_distance_from_an_empty_site_of_Zr_to_its_neighbours_Å": [2.329, 2.348, 2.367, 2.385, 2.403]}, "(-1/-3)_above_the_valence_band_eV": [1.976, 1.926, 1.886, 1.85, 1.825]}, "uniaxial_stress_along_[1 0 0]_unless_another_is_named": {"strain_%": [-1.0, 0.0, 1.0], "stress_GPa": [-3.79, 0.0, 3.49], "volume_change_per_unit_strain": 0.65, "band_gap_eV": [6.536, 6.493, 6.449], "charge_-1": {"direction": ["[0 1 0]", null, "[1 0 0]"], "change_in_formation_energy_meV": [-61, 0, -98], "mean_distance_from_F_to_its_1_nearest_Si_Å": [1.608, 1.61, 1.61], "mean_distance_from_an_empty_site_of_Zr_to_its_neighbours_Å": [2.284, 2.289, 2.299]}, "charge_-3": {"direction": ["[0 1 0]", null, "[1 0 0]"], "change_in_formation_energy_meV": [30, 0, -82], "mean_distance_from_F_to_its_1_nearest_Si_Å": [1.61, 1.612, 1.613], "mean_distance_from_an_empty_site_of_Zr_to_its_neighbours_Å": [2.358, 2.367, 2.375]}, "(-1/-3)_above_the_valence_band_eV": [1.931, 1.886, 1.894]}}, "run_times": ["HSE06 relaxation and search for lower states of the perfect supercell, in the DFT code (180 atoms): 40 s on one H100.", "HSE06 relaxation and search for lower states, in the DFT code, 2 runs (179 atoms): 36 to 49 s each on one H100.", "HSE06 relaxations and searches for lower states under strain of the perfect supercell, in the DFT code, 4 runs (180 atoms): 57 to 122 s each on one H200.", "HSE06 relaxations and searches for lower states under strain, in the DFT code, 2 runs (179 atoms): 230 to 250 s each on one H100.", "DD-r²SCAN relaxation and search for lower states of the perfect supercell, in the DFT code (180 atoms): 60 s on one H100.", "DD-r²SCAN relaxation and search for lower states, in the DFT code, 2 runs (179 atoms): 58 to 59 s each on one H100.", "r²SCAN relaxation and search for lower states of the perfect supercell, in the DFT code (180 atoms): 416 s on 8 vCPUs (AMD EPYC).", "r²SCAN relaxation and search for lower states, in the DFT code, 2 runs (179 atoms): 417 to 819 s each on 8 vCPUs (AMD EPYC 9755, Intel Xeon)."]}